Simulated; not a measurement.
{"formula": "Fr2SnO3", "space_group": "Cmcm", "property": "effective masses", "method": {"name": "r²SCAN without spin–orbit coupling or phonons, as the bare bands' conductivity masses, averaged over each edge's carriers at 300 K", "program": "The DFT code and BoltzTraP2 26.3.1"}, "notes": ["A carrier's mass is the harmonic mean over directions.", "The distance to the next band is the least at one k-point, among the states within 0.1 eV of the edge.", "Spin–orbit coupling on its heavy atoms can change the masses markedly.", "The remaining notes are on the crystal's structure and ground state.", "Nearly all the compounds of Fr from which the hull is built are copies of like elements' compounds, so a missing competing phase is likelier than usual.", "The gap in r²SCAN is typically 20 to 30% too narrow, by our tests."], "caution": "Some of these results are doubtful; see the notes after them.", "values": {"electron_mass_mₑ": 0.3, "electron_masses_by_direction_mₑ": {"along c": 0.28, "along a": 0.3, "along b": 0.33}, "electron_density_of_states_mass_mₑ": 0.3, "effective_density_of_conduction_states_at_300_K_per_cm3": 4.1e+18, "conduction_bottom_at": "Γ", "distance_to_the_next_conduction_band_eV": 1.96, "hole_mass_mₑ": 6.5, "hole_masses_by_direction_mₑ": {"along b": 4.5, "along c": 5.5, "along a": 16}, "hole_density_of_states_mass_mₑ": 7.6, "effective_density_of_valence_states_at_300_K_per_cm3": 5.2e+20, "valence_top_at": "Γ", "distance_to_the_next_valence_band_eV": 0.0}, "structure": {"cell": {"a": 11.582, "b": 7.971, "c": 5.867}, "sites": [["Fr", "8g", 0.1618, 0.1495, 0.25], ["Sn", "4c", 0, 0.5807, 0.25], ["O", "4c", 0, 0.8255, 0.25], ["O", "8e", 0.3853, 0, 0]], "relaxed_in": "r²SCAN", "starting_structure": "a guess, made by putting other elements into another crystal's structure, with its cell estimated from like compounds, by learned potentials and a fit to DFT's volumes"}, "ground_state": {"method": "r²SCAN", "program": "dft", "energy_above_hull_meV_per_atom": 0, "magnetic_order": "none"}, "notes_on_the_results": {"on_the_method": {"known_error": "We have no test on bands as narrow as its holes', whose masses depend strongly on the functional, and whose real carriers often hop as small polarons, while in our tests the electrons' masses of 12 semiconductors were 8% off HSE06's."}}, "run_times": {"this_property": ["r²SCAN single point with band energies (12 atoms, 36 k-points, bands at 45 k-points): 47 s on 4 vCPUs (Intel Xeon).", "r²SCAN single point with band energies, 5 runs (12 atoms, 36 k-points): from 16 s (bands at 68 k-points) to 47 s (bands at 320 k-points) on 16 vCPUs (Intel Xeon), summing to 2.5 min.", "BoltzTraP2, band interpolation and Boltzmann transport (12 atoms, 8 bands, 587 irreducible k-points): 13 s on 4 vCPUs (AMD EPYC).", "Together these used 45 vCPU-minutes."]}}